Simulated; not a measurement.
{"formula": "Ti6AuAs2", "space_group": "P-62m", "property": "Bader charges", "method": {"name": "r²SCAN, with Bader's analysis of the density", "program": "our DFT code", "known_error": "In our tests on over 100 crystals, our DFT code's and VASP's mean charges of an element differed by 0.01 e in the median, and by about 0.3 e at most, in perchlorates, where our DFT code's match a calculation with all the electrons."}, "notes": ["Sites are numbered by element in the order of the structure's list, and are given only where an element's atoms differ by 0.05 e or more.", "A Bader charge is not an oxidation state: in a salt it's usually smaller, and in an alloy it also counts how the atoms share the space.", "Our own script averages the atoms' charges, and gives any maximum of the density on a bond between two like atoms of a non-metal or metalloid to those atoms.", "Electrons between the atoms, as in an electride, count as an atom's unless the density has a maximum there.", "The values leave out spin–orbit coupling."], "values": {"mean_charges_e": {"Ti": 1.07, "Au": -2.5, "As": -1.96}, "charges_of_unlike_sites_e": {"Ti1": 1.02, "Ti2": 1.12}, "mean_basin_volumes_Å3": {"Ti": 12.2, "Au": 26.8, "As": 24.4}}, "structure": {"cell": {"a": 7.025, "c": 3.484}, "sites": [["Ti", "3f", 0.4143, 0, 0], ["Ti", "3g", 0.7321, 0, 0.5], ["Au", "1a", 0, 0, 0], ["As", "2d", "1/3", "2/3", 0.5]], "relaxed_in": "r²SCAN", "starting_structure": "a guess, made by putting other elements into a structure that a learned potential had relaxed, and scaling its cell"}, "ground_state": {"method": "r²SCAN", "program": "our DFT code", "energy_above_hull_meV_per_atom": 74, "magnetic_order": "none"}, "run_times": {"this_property": ["Our DFT code, r²SCAN single point with Bader charges (9 atoms, 686 k-points): 31 s on 4 vCPUs (AMD EPYC)."]}}